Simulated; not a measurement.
{"formula": "Ca5Nb4O15", "space_group": "P-3m1", "property": "phonon spectrum", "method": {"name": "harmonic phonons by finite displacements in r²SCAN", "program": "Our DFT code for the forces and phonopy 4.13 for the interpolation, with our own scripts for the force constants and sums", "known_error": "In our tests of r²SCAN, 11 of 136 crystals with a measured structure had an imaginary mode, and in 7 crystals whose lowest mode was at 20i to 73i cm⁻¹, VASP's lay within 9 cm⁻¹ of it."}, "notes": ["The force constants are from frozen waves at 4 distinct wavevectors, on a superlattice that is at least 11 Å across.", "The LO–TO splitting is from Born charges and ε∞ found by perturbation theory in our DFT code with r²SCAN.", "The zone's boundary is listed only where a wave doubles the cell.", "The dispersion's lines are in the reciprocal axes of the conventional cell, and run from Γ up to the wave that doubles the primitive cell. A point with * is interpolated, which is least sure for the lowest branches, and can make a real mode imaginary. At ζ = 0 the longitudinal modes have their shift for that direction.", "A negative frequency is an imaginary one.", "The remaining notes are on the crystal's structure and ground state.", "In a wide-gap oxide of Ti, V, Nb, Ta, Mo or W, the gap in r²SCAN is typically 0 to 15% below the measured edge of absorption, by our tests."], "caution": "Some of these results are doubtful; see the notes after them.", "structure": {"cell": {"a": 5.576, "c": 11.302}, "sites": [["Ca", "1a", 0, 0, 0], ["Ca", "2d", "1/3", "2/3", 0.2349], ["Ca", "2d", "1/3", "2/3", 0.549], ["Nb", "2c", 0, 0, 0.3218], ["Nb", "2d", "1/3", "2/3", 0.894], ["O", "3e", 0.5, 0, 0], ["O", "6i", 0.1629, 0.8371, 0.8048], ["O", "6i", 0.1727, 0.8273, 0.3948]], "relaxed_in": "r²SCAN", "starting_structure": "a guess, made by putting other elements into another crystal's structure, and relaxing or resizing it with learned potentials"}, "values": {"has_imaginary_modes": true, "most_imaginary_frequency_cm-1": -206, "most_imaginary_at": "A", "highest_frequency_cm-1": 913, "optical_frequencies_at_gamma_cm-1": [-188, -188, -167, -167, -117, -117, -78, -78, -77, -26, -26, 66, 66, 71, 71, 71, 90, 113, 113, 133, 133, 141, 145, 164, 178, 201, 201, 206, 212, 212, 226, 244, 244, 246, 249, 249, 275, 275, 299, 305, 305, 325, 328, 328, 372, 372, 390, 390, 423, 423, 428, 430, 437, 468, 586, 586, 610, 610, 611, 611, 664, 678, 678, 686, 686, 844, 878, 890, 913], "frequencies_at_zone_boundary_cm-1": {"A": [-206, -164, -164, -143, -129, -118, -118, -93, -93, -37, -37, -29, -29, 70, 70, 73, 83, 89, 89, 107, 107, 109, 111, 151, 151, 157, 161, 172, 178, 178, 199, 225, 225, 238, 238, 257, 257, 257, 257, 259, 274, 321, 324, 324, 340, 340, 346, 346, 395, 399, 399, 422, 422, 426, 433, 468, 470, 586, 586, 609, 609, 612, 612, 677, 677, 686, 686, 829, 852, 872, 892, 913], "L": [-174, -115, -87, -68, -47, -24, -20, 8, 59, 76, 76, 82, 97, 97, 106, 106, 113, 117, 123, 127, 139, 140, 145, 173, 179, 189, 190, 194, 207, 208, 208, 230, 234, 242, 246, 263, 274, 283, 284, 288, 289, 294, 297, 305, 316, 324, 335, 356, 366, 378, 394, 409, 414, 417, 443, 455, 459, 552, 570, 572, 605, 619, 641, 659, 681, 696, 787, 825, 852, 871, 879, 884], "M": [-173, -124, -103, -69, -44, -39, 31, 53, 63, 76, 82, 84, 90, 103, 110, 113, 116, 128, 130, 133, 138, 144, 153, 162, 169, 181, 182, 185, 199, 200, 209, 235, 244, 249, 251, 264, 269, 273, 278, 289, 289, 298, 299, 313, 330, 331, 340, 348, 349, 377, 399, 410, 410, 418, 439, 453, 461, 550, 571, 574, 608, 616, 647, 653, 681, 697, 788, 822, 857, 872, 876, 884]}, "dispersion_cm-1": {"(ζ, 0, 0)": {"ζ = 0": [-188, -188, -167, -167, -117, -78, -78, -77, -57, -26, 0, 0, 0, 66, 66, 69, 71, 71, 90, 113, 113, 123, 133, 141, 145, 163, 164, 178, 201, 201, 206, 212, 226, 240, 244, 246, 249, 249, 274, 275, 299, 305, 305, 325, 328, 328, 367, 372, 390, 390, 392, 423, 423, 428, 430, 437, 468, 586, 599, 610, 611, 611, 664, 666, 678, 678, 686, 841, 844, 878, 890, 913], "ζ = 1/12*": [-189, -184, -161, -161, -113, -88, -75, -57, -36, -26, -4, 28, 45, 66, 67, 67, 74, 83, 97, 115, 115, 126, 135, 140, 143, 163, 169, 180, 193, 199, 212, 213, 220, 243, 244, 245, 251, 252, 273, 275, 293, 304, 307, 323, 327, 327, 368, 371, 385, 388, 392, 423, 423, 430, 433, 436, 467, 586, 595, 606, 608, 613, 661, 665, 678, 687, 691, 840, 844, 876, 890, 912], "ζ = 1/4*": [-184, -156, -112, -110, -109, -78, -49, -40, 28, 54, 66, 69, 70, 86, 91, 96, 105, 109, 119, 123, 129, 134, 141, 154, 166, 173, 178, 188, 194, 195, 202, 221, 223, 236, 244, 253, 260, 263, 263, 277, 289, 300, 307, 317, 317, 323, 362, 367, 375, 378, 391, 418, 420, 426, 438, 447, 462, 570, 579, 589, 607, 615, 652, 661, 679, 692, 742, 836, 849, 869, 885, 907], "ζ = 1/2": [-173, -124, -103, -69, -44, -39, 31, 53, 63, 76, 82, 84, 90, 103, 110, 113, 116, 128, 130, 133, 138, 144, 153, 162, 169, 181, 182, 185, 199, 200, 209, 235, 244, 249, 251, 264, 269, 273, 278, 289, 289, 298, 299, 313, 330, 331, 340, 348, 349, 377, 399, 410, 410, 418, 439, 453, 461, 550, 571, 574, 608, 616, 647, 653, 681, 697, 788, 822, 857, 872, 876, 884]}, "(ζ, ζ, 0)": {"ζ = 0": [-188, -188, -167, -167, -117, -78, -78, -77, -57, -26, 0, 0, 0, 66, 66, 69, 71, 71, 90, 113, 113, 123, 133, 141, 145, 163, 164, 178, 201, 201, 206, 212, 226, 240, 244, 246, 249, 249, 274, 275, 299, 305, 305, 325, 328, 328, 367, 372, 390, 390, 392, 423, 423, 428, 430, 437, 468, 586, 599, 610, 611, 611, 664, 666, 678, 678, 686, 841, 844, 878, 890, 913], "ζ = 1/24*": [-189, -185, -163, -162, -114, -87, -75, -61, -42, -26, -9, 26, 39, 66, 66, 67, 73, 81, 96, 113, 115, 125, 134, 140, 143, 163, 168, 179, 194, 201, 211, 213, 221, 243, 243, 246, 250, 251, 273, 275, 294, 304, 307, 324, 327, 327, 368, 371, 387, 387, 392, 423, 423, 430, 433, 436, 467, 586, 596, 606, 611, 612, 662, 665, 679, 685, 689, 840, 844, 877, 890, 912], "ζ = 1/3*": [-125, -101, -101, -59, -59, -43, 38, 43, 82, 82, 88, 88, 101, 114, 114, 125, 131, 131, 140, 144, 144, 157, 165, 169, 169, 171, 185, 185, 191, 202, 202, 235, 235, 240, 259, 259, 272, 272, 287, 288, 288, 300, 305, 305, 324, 339, 357, 359, 359, 368, 368, 397, 397, 419, 448, 448, 465, 562, 562, 582, 610, 610, 648, 658, 683, 683, 811, 811, 865, 868, 868, 869], "ζ = 1/2": [-173, -124, -103, -69, -44, -39, 31, 53, 63, 76, 82, 84, 90, 103, 110, 113, 116, 128, 130, 133, 138, 144, 153, 162, 169, 181, 182, 185, 199, 200, 209, 235, 244, 249, 251, 264, 269, 273, 278, 289, 289, 298, 299, 313, 330, 331, 340, 348, 349, 377, 399, 410, 410, 418, 439, 453, 461, 550, 571, 574, 608, 616, 647, 653, 681, 697, 788, 822, 857, 872, 876, 884]}, "(0, 0, ζ)": {"ζ = 0": [-188, -188, -167, -167, -117, -117, -78, -78, -77, -26, -26, 0, 0, 0, 66, 66, 71, 71, 73, 90, 113, 113, 133, 133, 145, 149, 164, 178, 201, 201, 212, 212, 224, 226, 244, 244, 249, 249, 275, 275, 277, 305, 305, 325, 328, 328, 372, 372, 390, 390, 395, 423, 423, 430, 430, 468, 470, 586, 586, 610, 610, 611, 611, 678, 678, 686, 686, 833, 844, 878, 890, 913], "ζ = 1/4*": [-202, -167, -166, -166, -118, -118, -100, -87, -87, -29, -29, -25, -25, 49, 69, 69, 73, 81, 81, 101, 110, 110, 132, 141, 141, 154, 163, 175, 189, 189, 205, 221, 221, 240, 240, 248, 250, 250, 268, 268, 276, 316, 316, 323, 330, 330, 361, 361, 395, 395, 395, 422, 422, 428, 433, 468, 470, 586, 586, 609, 609, 612, 612, 677, 677, 686, 686, 831, 848, 875, 891, 913], "ζ = 1/2": [-206, -164, -164, -143, -129, -118, -118, -93, -93, -37, -37, -29, -29, 70, 70, 73, 83, 89, 89, 107, 107, 109, 111, 151, 151, 157, 161, 172, 178, 178, 199, 225, 225, 238, 238, 257, 257, 257, 257, 259, 274, 321, 324, 324, 340, 340, 346, 346, 395, 399, 399, 422, 422, 426, 433, 468, 470, 586, 586, 609, 609, 612, 612, 677, 677, 686, 686, 829, 852, 872, 892, 913]}}, "density_of_states": {"bin_width_cm-1": 50, "percent_of_modes": [2, 8, 11, 9, 8, 9, 7, 6, 6, 2, 0, 4, 4, 5, 0, 1, 2, 5, 1], "percent_imaginary": 9.7}, "mean_frequency_cm-1": null, "zero_point_energy_meV_per_atom": null, "vibrational_entropy_J_per_K_mol_atoms": null, "isochoric_heat_capacity_J_per_K_mol_atoms": null}, "ground_state": {"method": "r²SCAN", "program": "our DFT code", "energy_above_hull_meV_per_atom": 94, "magnetic_order": "none"}, "notes_on_the_results": {"notes": ["There are imaginary modes at 4 of the 4 wavevectors that were calculated. The lowest calculated mode is 206i cm⁻¹ at A. It has 100% of its kinetic energy on O, and moves the atoms mostly perpendicular to c. O moves furthest. So the crystal would distort at 0 K, unless zero-point motion prevents it. Heat can make such a structure stable, which harmonic phonons can't show.", "The optical frequencies at Γ are without the shift of the longitudinal modes, which takes none above the highest.", "The sums over the modes don't count as values, since they need every mode to be real. With every imaginary mode, which is 9.7% of all, taken as a real one of the same size, the sums over the zone give a mean frequency of 320 cm⁻¹, a zero-point energy of 59.4 meV per atom, and at 298 K an entropy of 25.0 and a heat capacity of 19.8 J/(K·mol of atoms). The lowest gap in the spectrum runs from 470 to 550 cm⁻¹."]}, "run_times": {"this_property": ["Our DFT code, r²SCAN single point (24 atoms, 72 k-points): 18 s on 4 vCPUs (AMD EPYC).", "Our DFT code, r²SCAN single point, 77 runs: from 12 s (24 atoms, 72 k-points) to 63 s (48 atoms, 36 k-points) on 16 vCPUs (AMD EPYC), summing to 36 min.", "Our DFT code, r²SCAN DFPT permittivity and Born charges with their ground state (24 atoms, 36 k-points, further k-points of its own for the field's response): 24 s on 16 vCPUs (AMD EPYC).", "phonopy, phonon spectrum and thermal properties from given force constants (24 atoms): 7 s on 4 vCPUs (AMD EPYC).", "phonopy, phonon density of states from given force constants (24 atoms): 3 s on 4 vCPUs (AMD EPYC).", "phonopy, phonon dispersion from given force constants (24 atoms): 2 s on 4 vCPUs (AMD EPYC).", "Together these used 9.6 vCPU-hours."]}}